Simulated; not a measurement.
{"material": "amorphous Si₆₄Ta₂₇Ti₉ oxynitride with 22% N", "family": "silicate, aluminate and oxynitride glasses", "design": {"Al": 0, "Mg": 0, "Sr": 0, "La": 0, "Y": 0, "Sc": 0, "Ta": 27, "Ti": 9, "nitrogen": 22}, "nominal_atomic_percent": {"Si": 21.89, "Ta": 9.24, "Ti": 3.08, "O": 51.32, "N": 14.47}, "method": "One small cell of this glass, which a learned potential quenched from the melt. r²SCAN in the DFT code relaxed the atoms without spin, in a cell whose volume the potential had set, and HSE06 was run on the result. A gap lies between a cell's highest filled and lowest empty levels at Γ, so tail and defect states count. The formation energy is from the elements' crystals and O₂ and N₂ molecules, with no correction. The quench is many orders of magnitude faster than any real melt's, and the glass has no hydrogen or pores, so a deposited film may be denser or lighter. This composition may crystallise, unmix or lose nitrogen when it is really melted.", "check_against_measurements": "None of these values has been checked against measurements.", "atoms_in_the_cell": {"N": 12, "O": 42, "Si": 18, "Ta": 8, "Ti": 2}, "shows_crystalline_order": false, "formation_energy_ev_per_atom": -2.451, "r2scan_gap_ev": 2.191, "hse06_gap_ev": 3.192, "relaxation": {"converged": true, "steps": 10, "energy_change_ev": -0.271, "largest_force_left_ev_per_angstrom": 0.037}, "structure_from_the_learned_potential": {"cubic_cell_side_angstrom": 10.607, "positions_angstrom": {"N": [[8.177, 5.94, 2.305], [4.334, 0.283, 7.005], [8.251, 7.828, 5.711], [6.537, 8.042, 2.627], [2.603, 2.885, 6.48], [1.657, 10.041, 0.307], [3.224, 1.322, 9.546], [3.033, 4.708, 1.612], [2.568, 3.876, 8.742], [5.708, 8.924, 5.213], [1.339, 2.353, 0.672], [0.169, 4.265, 6.466]], "O": [[0.229, 7.159, 5.768], [1.721, 0.483, 6.12], [10.434, 0.778, 2.126], [9.104, 4.152, 4.29], [8.886, 0.915, 8.117], [5.567, 2.767, 9.064], [0.206, 2.596, 8.421], [10.526, 6.102, 8.264], [0.666, 2.439, 4.609], [9.559, 3.398, 1.847], [9.48, 8.45, 3.045], [0.945, 5.395, 0.11], [5.964, 8.606, 7.716], [3.467, 0.872, 1.602], [5.496, 5.37, 2.282], [4.871, 2.802, 2.672], [8.933, 2.169, 5.862], [9.39, 1.826, 10.481], [8.197, 3.483, 8.735], [7.173, 5.688, 7.216], [3.825, 8.32, 9.892], [1.196, 7.76, 9.613], [4.64, 6.426, 6.508], [5.705, 5.815, 9.352], [6.447, 6.027, 4.533], [2.146, 5.787, 6.71], [7.014, 0.328, 6.487], [3.884, 8.814, 3.21], [2.242, 9.538, 8.176], [2.36, 6.885, 3.811], [2.818, 8.825, 5.695], [9.37, 9.28, 0.777], [3.824, 4.603, 4.247], [3.178, 1.464, 4.133], [5.449, 0.188, 3.198], [5.116, 3.868, 6.978], [9.547, 10.242, 5.786], [1.18, 7.733, 1.536], [1.239, 9.324, 3.643], [0.183, 5.386, 2.876], [9.38, 6.832, 10.583], [6.861, 8.039, 10.525]], "Si": [[5.724, 9.931, 6.593], [0.16, 6.557, 9.802], [9.291, 4.718, 2.774], [5.479, 9.148, 3.529], [2.281, 8.946, 9.687], [4.327, 4.336, 2.683], [10.002, 3.264, 5.303], [2.411, 0.995, 0.369], [8.589, 0.729, 6.534], [4.269, 1.299, 2.913], [2.045, 1.808, 5.24], [6.625, 6.33, 2.961], [9.292, 2.254, 8.939], [0.511, 5.909, 6.759], [2.815, 10.064, 6.77], [10.321, 2.119, 1.176], [2.584, 8.492, 4.123], [1.324, 3.454, 7.585]], "Ta": [[3.992, 2.144, 8.138], [6.491, 4.369, 8.377], [3.7, 4.886, 6.098], [6.509, 7.156, 6.037], [8.245, 7.796, 1.287], [0.346, 9.552, 1.784], [1.715, 6.101, 2.204], [9.747, 8.52, 4.961]], "Ti": [[2.153, 3.93, 10.581], [5.506, 7.695, 9.393]]}}, "structure_relaxed_by_dft": {"cubic_cell_side_angstrom": 10.607, "positions_angstrom": {"N": [[8.156, 5.935, 2.313], [4.324, 0.283, 7.002], [8.255, 7.716, 5.532], [6.586, 8.064, 2.63], [2.599, 2.853, 6.507], [1.672, 10.005, 0.288], [3.279, 1.251, 9.571], [3.002, 4.749, 1.632], [2.563, 3.813, 8.785], [5.74, 8.955, 5.209], [1.345, 2.352, 0.602], [0.173, 4.249, 6.451]], "O": [[0.25, 7.149, 5.802], [1.71, 0.443, 6.095], [10.472, 0.777, 2.045], [9.1, 4.108, 4.277], [8.878, 0.899, 8.135], [5.517, 2.847, 9.116], [0.185, 2.604, 8.419], [10.481, 6.069, 8.276], [0.668, 2.391, 4.618], [9.616, 3.424, 1.843], [9.553, 8.424, 3.035], [0.888, 5.371, 0.118], [5.978, 8.608, 7.702], [3.415, 0.855, 1.642], [5.48, 5.379, 2.273], [4.845, 2.81, 2.631], [8.952, 2.14, 5.88], [9.349, 1.882, 10.474], [8.166, 3.485, 8.682], [7.099, 5.794, 7.261], [3.863, 8.324, 9.851], [1.245, 7.7, 9.587], [4.604, 6.457, 6.42], [5.675, 5.812, 9.436], [6.35, 6.054, 4.521], [2.148, 5.77, 6.804], [7.006, 0.345, 6.514], [3.946, 8.784, 3.204], [2.228, 9.52, 8.159], [2.364, 6.921, 3.835], [2.875, 8.824, 5.683], [9.359, 9.271, 0.8], [3.81, 4.568, 4.263], [3.207, 1.453, 4.161], [5.464, 0.211, 3.18], [5.13, 3.94, 6.996], [9.491, 10.183, 5.81], [1.208, 7.718, 1.496], [1.32, 9.363, 3.587], [0.143, 5.449, 2.921], [9.384, 6.829, 10.602], [6.863, 8.051, 10.52]], "Si": [[5.709, 9.963, 6.596], [0.147, 6.553, 9.796], [9.287, 4.717, 2.781], [5.519, 9.175, 3.517], [2.301, 8.917, 9.66], [4.304, 4.346, 2.681], [10.016, 3.234, 5.301], [2.409, 0.972, 0.371], [8.585, 0.709, 6.555], [4.264, 1.307, 2.92], [2.058, 1.791, 5.254], [6.606, 6.345, 2.952], [9.271, 2.265, 8.911], [0.513, 5.886, 6.779], [2.822, 10.06, 6.764], [10.329, 2.145, 1.13], [2.638, 8.533, 4.115], [1.334, 3.424, 7.588]], "Ta": [[3.984, 2.164, 8.2], [6.471, 4.412, 8.411], [3.701, 4.91, 6.113], [6.489, 7.187, 6.01], [8.255, 7.808, 1.295], [0.373, 9.555, 1.8], [1.706, 6.131, 2.261], [9.755, 8.486, 4.968]], "Ti": [[2.107, 3.986, 10.594], [5.54, 7.697, 9.38]]}}, "run_times": ["a learned potential's quench at 7 K/ps in LAMMPS, 4 melts to a run, 4 runs (398 to 403 atoms): 2,682 to 3,798 s each on 4 vCPUs (AMD EPYC, Intel Xeon).", "a learned potential's quench of 6 small cells in LAMMPS (82 atoms): 193 s on 4 vCPUs (AMD EPYC).", "r²SCAN relaxation, 6 runs (76 to 82 atoms): 38 to 126 s each on 16 vCPUs (AMD EPYC, Intel Xeon).", "r²SCAN single point, 6 runs (76 to 82 atoms): 7 to 18 s each on 16 vCPUs (AMD EPYC, Intel Xeon).", "HSE06 single point, 6 runs (76 to 82 atoms): 14 to 21 s each on 16 vCPUs (AMD EPYC, Intel Xeon)."]}